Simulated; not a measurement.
{"material": "Fm-3m YN(100) on R-3c Ga₂O₃(10-11)", "family": "junctions of semiconductors and insulators", "design": {"substrate": "Ga2O3 R-3c", "film": "YN", "fit": 1}, "method": "One abrupt interface between two stoichiometric slabs in vacuum, at 0 K, with the film strained to the substrate. Indices are on the axes of each space group's standard setting. Each crystal was relaxed beforehand in r²SCAN+rVV10 in VASP. The learned potential PET-MAD ranked its faces and endings, and with D3 chose the arrangement, and but for magnetic metals and some other magnets set the film's thinning and inner displacements and each slab's far face, which DFT holds as they are. r²SCAN+rVV10 in our DFT code (PAW, 480 eV, dipole correction) relaxed up to 6 Å on each side of the interface, and the same atoms of each slab alone, for up to three pairs of endings. The values are those of the pair with the highest work of separation less the cost of its two cuts, which is the potential's less what the bare slabs gain in DFT. Band edges are those of the unstrained bulk crystals in HSE06, plus any spin–orbit shift from r²SCAN in VASP, lined up by the atoms' potentials in each slab's middle, and followed to the interface along any field there.", "check_against_measurements": {"summary": "The valence offsets were compared with published measurements on 103 pairs, whatever face was measured, and the conduction offsets on 40, many of them derived from measured gaps. They were 0.91 and 0.93 eV off (root mean square). Half of the valence offsets were within 0.38 eV, but 19 missed by over 1 eV, and the worst by 3.9 eV. Sorted afterwards, those with a face that is said to be made neutral by a partly filled plane, or with a warning of a field, did no better than predicting no change, and those with a gap of over 6 eV were about 1.2 eV off. The work and the dipole are unchecked. About a fifth of the library was added after this comparison: most of its magnets, ordered alloys and semimetals, every crystal of over 24 atoms, and those with Pr, Nd or a noble gas.", "properties": {"valence offset": {"bar": "missed, with a mean error in a change of 0.92 eV, against a bar of 0.35 and 1.76 for predicting no change", "least_change_taken_as_resolved": "0.95 eV"}, "conduction offset": {"bar": "missed, with a mean error in a change of 0.70 eV, against a bar of 0.35 and 1.42 for predicting no change", "least_change_taken_as_resolved": "0.95 eV"}}}, "known_limit": "Our DFT code often warns that a k-mesh, which is shifted off Γ, lacks the crystal's symmetry. For 107 bulk crystals with that warning, the HSE06 gaps were within 0.1 eV of VASP's. Its effect on the slabs is untested.", "warnings": ["Nothing tests how far the two crystals would react in time, or whether this interface could be grown. Other faces, endings or oxygen contents can give very different values."], "caution": "Some of these results are doubtful; see the notes after them.", "substrate": {"formula": "Ga2O3", "space_group": "R-3c", "lattice_lengths_A": [4.985, 4.985, 13.421], "face": "(10-11)", "cells_in_the_ending": 1, "outer_planes_before_relaxing": "O, Ga at 0.4 Å, O at 0.8 Å, Ga at 1.2 Å", "on_the_relaxed_bare_face": "each element's outermost atom lies at a depth of 0.0 Å for O and 0.7 Å for Ga", "hse06_gap_eV": 4.63, "r2scan_rvv10_gap_without_spin_orbit_coupling_eV": 3.53, "spin_orbit_coupling_included": true, "bare_ionisation_energy_eV": 9.12, "bare_electron_affinity_eV": 4.48}, "film": {"formula": "YN", "space_group": "Fm-3m", "lattice_lengths_A": [4.887, 4.887, 4.887], "face": "(100)", "cells_in_the_ending": 1, "outer_planes_before_relaxing": "YN, YN at 2.4 Å", "on_the_relaxed_bare_face": "each element's outermost atom lies at a depth of 0.0 Å for Y and 0.0 Å for N", "note": "The lattice lengths are the unstrained crystal's, and the bare levels the strained film's.", "hse06_gap_eV": 1.06, "r2scan_rvv10_gap_without_spin_orbit_coupling_eV": 0.55, "spin_orbit_coupling_included": true, "bare_ionisation_energy_eV": 3.85, "bare_electron_affinity_eV": 2.78}, "fit": "4 cells of YN(100) on 2 of Ga₂O₃(10-11), with [001] along [1-210], in 46.9 Å² and 170 atoms; the film is strained by +2.0% and −3.8% in the plane and +0.7% along its normal", "values": {"valence_offset_eV": 3.32, "conduction_offset_eV": -0.25, "work_of_separation_J_per_m2": 1.65, "shortest_distance_across_A": 1.93, "interface_dipole_eV": -1.95, "alignment": "straddling (type I), with the lower conduction edge in YN and the higher valence edge in YN"}, "standard_errors": {}, "definitions": {"valence_offset_eV": "The film's valence edge less the substrate's.", "conduction_offset_eV": "The film's conduction edge less the substrate's.", "work_of_separation_J_per_m2": "The energy to part the interface into two relaxed slabs, with the film still strained.", "shortest_distance_across_A": "The shortest distance between an atom of the substrate and one of the film.", "interface_dipole_eV": "How far joining raises the film's levels against the substrate's, from where a common vacuum level puts them."}, "search": ["the learned potential PET-MAD, with D3's dispersion, relaxed 32 placings, and has a work of separation of 1.88 J/m² for this one", "Ga₂O₃ ends, before relaxing and in one cell of its face, in O, Ga at 0.4 Å, O at 0.8 Å, Ga at 1.2 Å", "YN ends, before relaxing and in one cell of its face, in YN, YN at 2.4 Å"], "other_endings": [], "bonding": "shortest distance across 1.93 Å (N–Ga, the film's atom first); contacts within 1.17 times their covalent radii and 0.7 Å of both atoms' shortest: N–Ga 4.3 per nm² at 1.93–1.98 Å, Y–O 12.8 per nm² at 2.22–2.97 Å", "structure": {"cell_A": [[4.985, 0.0, 0.0], [0.0, 9.399, 0.0], [0.0, 0.0, 56.0]], "symbols": "O Ga O Ga O O Ga O Ga O O Ga O Ga O O Ga O Ga O O Ga O Ga O O Ga O Ga O O Ga O Ga O O Ga O Ga O O Ga O Ga O O Ga O Ga O O Ga O Ga O O Ga O Ga O O Ga O Ga O O Ga O Ga O O Ga O Ga O O Ga O Ga O O Ga O Ga O O Ga O Ga O Y N Y N Y N Y N Y N Y N Y N Y N Y N Y N Y N Y N Y N Y N Y N Y N Y N Y N Y N Y N Y N Y N Y N Y N Y N Y N Y N Y N Y N Y N Y N Y N Y N Y N Y N Y N Y N Y N Y N Y N", "substrate_atoms": 90, "positions_from_the_learned_potential_A": [[1.04, 4.53, 6.88], [2.55, 3.93, 7.63], [3.79, 2.56, 7.74], [2.79, 0.97, 8.09], [0.96, 0.72, 8.37], [1.71, 3.15, 9.19], [0.03, 2.32, 9.29], [3.58, 0.95, 9.85], [2.49, 4.29, 10.44], [4.25, 3.58, 10.63], [0.78, 1.32, 11.1], [2.5, 0.6, 11.45], [1.49, 3.94, 11.97], [0.0, 2.58, 12.35], [3.25, 1.84, 12.72], [4.23, 4.33, 13.16], [2.49, 3.58, 13.54], [0.98, 2.24, 13.97], [2.49, 0.89, 14.4], [4.23, 0.15, 14.78], [3.25, 2.64, 15.22], [0.0, 1.89, 15.59], [1.51, 0.55, 16.02], [2.49, 3.9, 16.46], [0.76, 3.16, 16.83], [4.23, 0.95, 17.27], [2.49, 0.21, 17.65], [3.47, 3.56, 18.08], [0.0, 2.22, 18.51], [1.74, 1.47, 18.89], [0.76, 3.96, 19.33], [2.49, 3.23, 19.65], [3.97, 1.84, 20.13], [2.48, 0.52, 20.56], [3.21, 4.49, 20.89], [1.74, 2.15, 21.5], [4.94, 1.62, 21.72], [3.81, 0.22, 22.44], [2.48, 3.57, 22.59], [4.21, 2.93, 22.84], [1.8, 0.13, 24.8], [4.94, 4.45, 23.68], [1.58, 3.29, 24.23], [1.21, 1.81, 25.17], [4.36, 1.61, 25.03], [3.53, 9.23, 6.88], [0.05, 8.63, 7.63], [1.29, 7.26, 7.74], [0.3, 5.67, 8.09], [3.45, 5.42, 8.37], [4.2, 7.85, 9.19], [2.52, 7.02, 9.29], [1.09, 5.65, 9.85], [4.98, 8.99, 10.44], [1.75, 8.27, 10.63], [3.27, 6.02, 11.1], [0.01, 5.3, 11.45], [3.98, 8.64, 11.97], [2.49, 7.28, 12.35], [0.76, 6.54, 12.72], [1.74, 9.03, 13.16], [0.0, 8.28, 13.54], [3.47, 6.94, 13.97], [0.0, 5.59, 14.4], [1.74, 4.85, 14.78], [0.76, 7.34, 15.22], [2.49, 6.59, 15.59], [4.01, 5.25, 16.02], [0.0, 8.6, 16.46], [3.25, 7.86, 16.83], [1.74, 5.65, 17.27], [0.0, 4.91, 17.65], [0.98, 8.26, 18.08], [2.49, 6.92, 18.51], [4.23, 6.17, 18.89], [3.25, 8.66, 19.33], [0.02, 7.94, 19.69], [1.49, 6.59, 20.13], [4.95, 5.23, 20.52], [0.81, 9.14, 21.01], [4.17, 6.95, 21.35], [2.45, 6.2, 21.74], [0.96, 4.87, 22.11], [4.97, 8.03, 22.63], [1.69, 7.43, 23.0], [3.19, 5.31, 23.49], [3.55, 0.15, 24.34], [4.13, 7.79, 24.38], [2.13, 6.59, 24.61], [0.6, 5.53, 25.0], [1.75, 6.75, 49.12], [4.24, 6.75, 49.07], [4.25, 6.75, 46.72], [1.75, 6.75, 46.73], [1.75, 6.75, 44.25], [1.75, 9.1, 44.25], [4.25, 6.75, 41.79], [1.75, 6.75, 41.79], [1.75, 6.75, 39.33], [1.75, 4.4, 39.33], [4.25, 6.75, 36.87], [1.75, 6.75, 36.87], [1.75, 6.75, 34.41], [1.75, 9.1, 34.41], [4.25, 6.75, 31.95], [1.75, 6.75, 31.95], [1.77, 6.73, 29.53], [1.73, 4.44, 29.42], [4.37, 6.77, 26.6], [2.05, 6.82, 26.63], [1.75, 2.05, 49.12], [4.24, 2.05, 49.07], [4.25, 2.05, 46.72], [1.75, 2.06, 46.73], [1.75, 2.05, 44.25], [1.75, 4.4, 44.25], [4.25, 2.05, 41.79], [1.75, 2.05, 41.79], [1.75, 2.05, 39.33], [1.75, 9.1, 39.33], [4.25, 2.05, 36.87], [1.75, 2.05, 36.87], [1.75, 2.05, 34.41], [1.75, 4.4, 34.41], [4.25, 2.05, 31.95], [1.75, 2.05, 31.95], [1.71, 2.08, 29.5], [1.77, 9.09, 29.49], [4.13, 2.06, 27.16], [1.66, 2.07, 27.06], [4.25, 9.1, 49.12], [1.75, 9.1, 49.07], [1.76, 9.1, 46.72], [4.24, 9.1, 46.73], [4.25, 9.1, 44.25], [4.25, 2.05, 44.25], [1.75, 9.1, 41.79], [4.25, 9.1, 41.79], [4.25, 9.1, 39.33], [4.25, 6.75, 39.33], [1.75, 9.1, 36.87], [4.25, 9.1, 36.87], [4.25, 9.1, 34.41], [4.25, 2.05, 34.41], [1.75, 9.1, 31.95], [4.25, 9.1, 31.95], [4.26, 9.06, 29.48], [4.31, 6.75, 29.58], [1.78, 9.05, 27.09], [4.28, 9.04, 27.23], [4.25, 4.4, 49.12], [1.75, 4.4, 49.07], [1.76, 4.4, 46.72], [4.24, 4.4, 46.73], [4.25, 4.4, 44.25], [4.25, 6.75, 44.25], [1.75, 4.4, 41.79], [4.25, 4.4, 41.79], [4.25, 4.4, 39.33], [4.25, 2.05, 39.33], [1.75, 4.4, 36.87], [4.25, 4.4, 36.87], [4.25, 4.4, 34.41], [4.25, 6.75, 34.41], [1.75, 4.4, 31.95], [4.25, 4.4, 31.95], [4.24, 4.46, 29.42], [4.23, 2.06, 29.55], [1.74, 4.43, 26.83], [4.13, 4.39, 27.15]], "relaxed_positions_A": [[1.04, 4.53, 6.88], [2.55, 3.93, 7.63], [3.79, 2.56, 7.74], [2.79, 0.97, 8.09], [0.96, 0.72, 8.37], [1.71, 3.15, 9.19], [0.03, 2.32, 9.29], [3.58, 0.95, 9.85], [2.49, 4.29, 10.44], [4.25, 3.58, 10.63], [0.78, 1.32, 11.1], [2.5, 0.6, 11.45], [1.49, 3.94, 11.97], [0.0, 2.58, 12.35], [3.25, 1.84, 12.72], [4.23, 4.33, 13.16], [2.49, 3.58, 13.54], [0.98, 2.24, 13.97], [2.49, 0.89, 14.4], [4.23, 0.15, 14.78], [3.25, 2.64, 15.22], [0.0, 1.89, 15.59], [1.51, 0.55, 16.02], [2.49, 3.9, 16.46], [0.76, 3.16, 16.83], [4.23, 0.95, 17.27], [2.49, 0.21, 17.65], [3.47, 3.56, 18.08], [0.0, 2.22, 18.51], [1.74, 1.47, 18.89], [0.76, 3.96, 19.33], [2.48, 3.2, 19.67], [3.98, 1.84, 20.11], [2.52, 0.49, 20.65], [3.19, 4.5, 20.86], [1.74, 2.17, 21.45], [4.95, 1.63, 21.71], [3.76, 0.24, 22.38], [2.47, 3.58, 22.59], [4.2, 2.94, 22.78], [1.78, 0.15, 24.75], [4.94, 4.43, 23.68], [1.55, 3.27, 24.17], [1.2, 1.82, 25.17], [4.34, 1.64, 24.99], [3.53, 9.23, 6.88], [0.05, 8.63, 7.63], [1.29, 7.26, 7.74], [0.3, 5.67, 8.09], [3.45, 5.42, 8.37], [4.2, 7.85, 9.19], [2.52, 7.02, 9.29], [1.09, 5.65, 9.85], [4.98, 8.99, 10.44], [1.75, 8.27, 10.63], [3.27, 6.02, 11.1], [0.01, 5.3, 11.45], [3.98, 8.64, 11.97], [2.49, 7.28, 12.35], [0.76, 6.54, 12.72], [1.74, 9.03, 13.16], [0.0, 8.28, 13.54], [3.47, 6.94, 13.97], [0.0, 5.59, 14.4], [1.74, 4.85, 14.78], [0.76, 7.34, 15.22], [2.49, 6.59, 15.59], [4.01, 5.25, 16.02], [0.0, 8.6, 16.46], [3.25, 7.86, 16.83], [1.74, 5.65, 17.27], [0.0, 4.91, 17.65], [0.98, 8.26, 18.08], [2.49, 6.92, 18.51], [4.23, 6.17, 18.89], [3.25, 8.66, 19.33], [0.02, 7.94, 19.71], [1.49, 6.59, 20.11], [4.94, 5.22, 20.53], [0.82, 9.15, 21.02], [4.17, 6.96, 21.34], [2.45, 6.2, 21.75], [0.95, 4.88, 22.09], [4.97, 8.03, 22.64], [1.68, 7.42, 22.98], [3.18, 5.31, 23.46], [3.54, 0.16, 24.36], [4.16, 7.83, 24.34], [2.09, 6.57, 24.61], [0.57, 5.52, 25.0], [1.72, 6.76, 49.11], [4.21, 6.76, 49.07], [4.22, 6.76, 46.71], [1.72, 6.76, 46.73], [1.72, 6.76, 44.25], [1.72, 9.11, 44.25], [4.22, 6.76, 41.79], [1.72, 6.76, 41.79], [1.72, 6.76, 39.33], [1.72, 4.41, 39.33], [4.22, 6.76, 36.87], [1.72, 6.76, 36.87], [1.72, 6.76, 34.41], [1.72, 9.11, 34.41], [4.22, 6.76, 31.95], [1.72, 6.76, 31.95], [1.73, 6.75, 29.57], [1.7, 4.44, 29.4], [4.34, 6.77, 26.6], [2.06, 6.85, 26.57], [1.72, 2.06, 49.11], [4.21, 2.06, 49.07], [4.22, 2.06, 46.71], [1.72, 2.06, 46.73], [1.72, 2.06, 44.25], [1.72, 4.41, 44.25], [4.22, 2.06, 41.79], [1.72, 2.06, 41.79], [1.72, 2.06, 39.33], [1.72, 9.11, 39.33], [4.22, 2.06, 36.87], [1.72, 2.06, 36.87], [1.72, 2.06, 34.41], [1.72, 4.41, 34.41], [4.22, 2.06, 31.95], [1.72, 2.06, 31.95], [1.68, 2.08, 29.52], [1.74, 9.09, 29.46], [4.1, 2.08, 27.16], [1.65, 2.08, 27.03], [4.22, 9.11, 49.11], [1.72, 9.11, 49.07], [1.73, 9.11, 46.71], [4.21, 9.11, 46.73], [4.22, 9.11, 44.25], [4.22, 2.06, 44.25], [1.72, 9.11, 41.79], [4.22, 9.11, 41.79], [4.22, 9.11, 39.33], [4.22, 6.76, 39.33], [1.72, 9.11, 36.87], [4.22, 9.11, 36.87], [4.22, 9.11, 34.41], [4.22, 2.06, 34.41], [1.72, 9.11, 31.95], [4.22, 9.11, 31.95], [4.22, 9.06, 29.47], [4.28, 6.75, 29.56], [1.74, 9.05, 27.09], [4.26, 9.06, 27.2], [4.22, 4.41, 49.11], [1.72, 4.41, 49.07], [1.73, 4.41, 46.71], [4.21, 4.41, 46.73], [4.22, 4.41, 44.25], [4.22, 6.76, 44.25], [1.72, 4.41, 41.79], [4.22, 4.41, 41.79], [4.22, 4.41, 39.33], [4.22, 2.06, 39.33], [1.72, 4.41, 36.87], [4.22, 4.41, 36.87], [4.22, 4.41, 34.41], [4.22, 6.76, 34.41], [1.72, 4.41, 31.95], [4.22, 4.41, 31.95], [4.21, 4.46, 29.43], [4.21, 2.06, 29.53], [1.72, 4.44, 26.9], [4.1, 4.39, 27.15]], "largest_force_eV_per_A": 0.037}, "notes_on_the_results": {"warnings": ["The joined cell has rearranged, moving an atom of O in Ga₂O₃ by 1.7 Å, and another search could end elsewhere.", "The crystals have begun to react or mix, and the values include that. These atoms have lost at least half of their shortest bonds to their own crystal, and are bonded to the other: 1 O of Ga₂O₃ (from Ga to Y)."]}, "run_times": ["structure search with the learned potential PET-MAD and D3 (170 atoms): 445 s on 16 vCPUs (AMD EPYC).", "r²SCAN+rVV10 potentials and edges of a bulk crystal in our DFT code, 2 runs (2 to 10 atoms): 4 to 5 s each on 16 vCPUs (AMD EPYC).", "HSE06 band edges of a bulk crystal in our DFT code, 2 runs (2 to 10 atoms): 5 to 7 s each on 16 vCPUs (AMD EPYC).", "r²SCAN+rVV10 relaxation of a slab in our DFT code, 3 runs (80 to 170 atoms): 43 to 1,076 s each on 16 vCPUs (Intel Xeon).", "r²SCAN+rVV10 single point of a slab in our DFT code, 3 runs (80 to 170 atoms): 32 to 192 s each on 16 vCPUs (AMD EPYC, Intel Xeon)."]}